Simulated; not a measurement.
{"reaction": "MoO2Br2 + B(OH)(OSiH3)2 → MoO(OB(OSiH3)2)(OH)Br2", "site": "B(OH)(OSiH3)2 stands for boron's hydroxyl. The surface is silica.", "what": "Addition across Mo=O. It breaks H–O, and makes Mo–O and H–O.", "about": "In area-selective deposition, unwanted growth often starts at a few sites or flaws of the surface that should stay bare. This is one first reaction at such a site, of a precursor, a fragment of one, an inhibitor, a co-reactant or a by-product. The second reactant is a small molecule that stands for one site of a surface, and its other groups only cap the bonds that would go on into the solid. It's free in the gas, so it lacks the solid's stiffness, crowding and neighbouring sites, and a cap that bends round and binds can set a value or a trend. Each molecule is taken as a monomer, though some dimerise, as many of Al's do. The entropies and rates are those of two free molecules, so they don't give a chance of sticking to a surface. The reaction was listed by rule, so the same pair may react faster in another way, and its molecules may never have been made. A complex may be held by a cap, and needn't be the lowest. Formulas show which atoms were joined at the start, and no multiple bonds.", "method": {"program": "PySCF 2.15.1, in Gaussian basis sets with density fitting. Elements beyond Kr have scalar-relativistic core potentials, and lighter ones no relativity.", "search": "The learned potential OrbMol-v2 searched each molecule's shapes, conformers and spins. It sought the path from random guesses with the bonds half made, and by drawing the free molecules together, and followed each saddle down on both sides. Isomers of one complex are taken to interconvert freely.", "structures": "The lowest few forms of each molecule and the lowest path's saddles were relaxed in ωB97X-D3(BJ), in def2-TZVP with def2-SVP on C and H. So were that path's intermediates, and the reactants' complex and the deepest one where the potential binds them by over 34 kJ/mol, in one whole spin. That functional also gave the harmonic vibrations (by finite differences), the dipoles, the Mayer bond orders and the Hirshfeld charges, whose free atoms are spherical, spin-restricted Hartree–Fock ones.", "energies": "Single points on those structures in def2-TZVPD, with no counterpoise correction. ωB97M-V is the main method, and each molecule has the spin that is lowest in it. Open shells are unrestricted, and so is a singlet saddle, pair's complex or molecule with a partly filled d shell, where ωB97X-D3(BJ) finds that lower. Those states were tested for stability only in that functional, from which the others start. The d⁰ molecules of Cr, Ru and Os were tested too, unless a doubt says otherwise, but are taken as open shells only where all four functionals prefer that by 8 kJ/mol or more, since exact exchange favours it. Other singlet molecules are restricted and untested. r²SCAN has no exact exchange, and usually puts barriers too low. Spin–orbit coupling is left out, but for the levels of free O, OH and halogen atoms, which are from separate first-order PBE0 runs in our DFT code.", "thermal_terms": "Ideal gases at 1 bar, of rigid rotors with unscaled harmonic vibrations, each in one conformer. The entropy of modes under about 100 cm⁻¹ is damped by Grimme's formula. All the methods share these terms.", "rates": "Transition-state theory from the free reactants over each saddle, with Eckart's tunnelling. That is in series with their meeting, as hard spheres 5 Å across, and with the products' parting, by detailed balance with such a meeting (or for a single product, with its falling apart at kT/h). They're forward rates, in the limit of high pressure, with any complex in a steady state. An error of 10 kJ/mol changes one eightfold at 300 °C. The shared entropies' error can be tenfold too, and isn't in the spread."}, "known_errors": ["Against measurements on small molecules, ωB97M-V missed three of our five marks. Its reaction enthalpies are off by 7 kJ/mol on average (8%) in 27 cases with no transition metal, which passed, and by 20 (24%) in 14 with one, which missed. Its 16 rates of abstraction are off threefold on average, which passed. Its 12 other rates are off twentyfold, and their changes between like cases by 106%, which missed. The worst are its only two of transition metals: Ti(NMe2)4 with NH3 is ten million times too slow, for no known reason, and Fe(CO)4 with H2, which changes spin, 20,000 times too fast. Its 20 activation energies are off by 7 kJ/mol (42%), which missed. In that order CCSD(T), which lacks that Ti case, is off by 6%, 16%, elevenfold, eightfold and 21%. Four more cases have no calculated rate. Nearly all the rates are of silanes and germanes, and none is of Mo, W, Ru, Rh or Ir, nor of an exchange between centres, a silylation, an addition to an oxo or a transfer of O.", "In 47 random cases with a rate, most of them small, a separate search from other random starts gave one over ten times higher in 1 (2%), by 300,000 times, and over ten times lower in 2.", "DFT refines only the potential's lowest saddle for a stage, unless that fails. ", "No site's model was checked against a measurement on a surface. So a small difference between two sites may be chance."], "molecules": {"MoO2Br2": {"spin": "singlet", "charges_e": ["Mo +0.83"], "dipole_D": 1.25, "symmetry_number": 2}, "B(OH)(OSiH3)2": {"spin": "singlet", "reacting_bonds": ["H–O 0.96 Å, order 0.91"], "dipole_D": 0.68, "symmetry_number": 1}, "MoO(OB(OSiH3)2)(OH)Br2": {"spin": "singlet", "reacting_bonds": ["Mo–O 1.85 Å, order 0.95", "H–O 0.97 Å, order 0.92"], "charges_e": ["Mo +0.89"], "dipole_D": 1.9, "symmetry_number": 1}}, "the_parted_bond_in_the_product": "H–O 4.08 Å, order 0.00", "reaction_enthalpy_at_298_K_kJ_mol": {"ωB97M-V": 0.7, "PW6B95-D3(BJ)": -5.7, "PBE0-D3(BJ)": -3.1, "r²SCAN-D4": -6.3, "range": "7.0 kJ/mol, of values near zero", "signs": "too near zero to tell"}, "of_which_zero_point_kJ_mol": 2.1, "reaction_entropy_at_298_K_J_mol_K": -189.7, "ωB97M-V_reaction_free_energy_at_1_bar_kJ_mol": {"100 °C": 72.2, "200 °C": 92.1, "300 °C": 111.7, "400 °C": 131.3}, "paths": [{"whole_spin": "singlet", "tries": 200, "path": "The lowest found. A lower one may exist.", "stages": [{"saddle_between": "the reactants' complex and the product, by descents on the potential, whose saddle is like this one", "imaginary_mode_cm-1": "1052i", "enthalpy_over_the_free_reactants_at_298_K_kJ_mol": {"ωB97M-V": 84.7, "PW6B95-D3(BJ)": 81.9, "PBE0-D3(BJ)": 76.9, "r²SCAN-D4": 69.8, "range": "14.9 kJ/mol, 19% of their mean size", "signs": "agree"}, "of_which_zero_point_kJ_mol": -9.1, "entropy_at_298_K_J_mol_K": -185.3, "parting": ["H–O 1.31 Å, order 0.29"], "forming": ["Mo–O 2.21 Å, order 0.38", "H–O 1.14 Å, order 0.60"], "charge_on_the_first_reactants_atoms_e": 0.19, "structure_Å": "Mo 0.00 0.00 0.00; Br -1.49 1.72 0.69; Br 1.47 0.58 -1.77; O 1.06 0.02 1.26; O -0.55 -1.68 0.12; O -1.49 -0.49 -1.56; H -1.22 -1.51 -0.78; B -2.11 0.08 -2.62; O -1.86 1.39 -2.93; Si -2.51 2.27 -4.18; H -1.93 3.63 -4.08; H -2.16 1.66 -5.48; H -3.99 2.35 -4.05; O -3.00 -0.63 -3.40; Si -3.44 -2.21 -3.20; H -4.09 -2.40 -1.88; H -4.39 -2.54 -4.29; H -2.25 -3.09 -3.29"}], "lowest_complexes_found": [{"what": "the reactants' complex", "enthalpy_over_the_free_reactants_at_298_K_kJ_mol": {"ωB97M-V": -28.7, "PW6B95-D3(BJ)": -28.8, "PBE0-D3(BJ)": -25.8, "r²SCAN-D4": -23.5, "range": "5.3 kJ/mol, 20% of their mean size", "signs": "agree"}, "entropy_at_298_K_J_mol_K": -175.0, "parting": ["H–O 0.97 Å, order 0.88"], "forming": ["Mo–O 2.58 Å, order 0.18", "H–O 2.41 Å, order 0.00"], "charge_on_the_first_reactants_atoms_e": -0.02}]}], "rates": {"°C": [100, 200, 300, 400], "log10_rate_constant_cm3_per_molecule_and_s": {"ωB97M-V": [-27.8, -25.4, -23.8, -22.7], "PW6B95-D3(BJ)": [-27.4, -25.1, -23.6, -22.5], "PBE0-D3(BJ)": [-26.7, -24.6, -23.1, -22.1], "r²SCAN-D4": [-25.7, -23.8, -22.5, -21.5], "range": [2.1, 1.6, 1.3, 1.2]}, "ωB97M-V_log10_chance_per_collision": [-18.2, -15.8, -14.3, -13.2], "ωB97M-V_limited_at_300_°C_by": "a saddle", "ωB97M-V_tunnelling_factor_at_the_highest_saddle": [2.2, 1.6, 1.4, 1.3]}, "doubts": ["Some of these results are doubtful; see the notes after them."], "notes_on_the_results": {"doubts": ["On the potential the singlet saddle's descent towards the products stops in a strained form, about 61 kJ/mol over them. The way between the two wasn't sought, so the barrier may be higher."]}, "run_times": ["search over shapes, conformers and spins, with the learned potential OrbMol-v2, 3 runs (5 to 18 atoms): 17 to 104 s each on 4 vCPUs (AMD EPYC, Intel Xeon).", "ωB97X-D3(BJ) relaxations and vibrations, and single points in four functionals, in PySCF, 2 runs (5 to 13 atoms): 280 to 347 s each on 8 vCPUs (AMD EPYC).", "ωB97X-D3(BJ) relaxations and vibrations, and single points in four functionals, in PySCF (18 atoms): 3,922 s on 32 vCPUs (AMD EPYC).", "search for a reaction's path, with the learned potential OrbMol-v2, 2 runs (18 atoms): 726 to 787 s each on 16 vCPUs (AMD EPYC).", "ωB97X-D3(BJ) saddle search and vibrations, and single points in four functionals, in PySCF (18 atoms): 1,592 s on 32 vCPUs (AMD EPYC).", "ωB97X-D3(BJ) relaxation of a complex, its vibrations, and single points in four functionals, in PySCF (18 atoms): 3,186 s on 32 vCPUs (Intel Xeon)."]}